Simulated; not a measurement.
{"material": "F-43m GaAs(100) on R-3m CaCN₂(01-12)", "family": "junctions of semiconductors and insulators", "design": {"substrate": "CaCN2", "film": "GaAs", "fit": 1}, "method": "One abrupt interface between two stoichiometric slabs in vacuum, at 0 K, with the film strained to the substrate. Indices are on the axes of each space group's standard setting. Each crystal was relaxed beforehand in r²SCAN+rVV10 in VASP. The learned potential PET-MAD ranked its faces and endings, and with D3 chose the arrangement, and but for magnetic metals and some other magnets set the film's thinning and inner displacements and each slab's far face, which DFT holds as they are. r²SCAN+rVV10 in our DFT code (PAW, 480 eV, dipole correction) relaxed up to 6 Å on each side of the interface, and the same atoms of each slab alone, for up to three pairs of endings. The values are those of the pair with the highest work of separation less the cost of its two cuts, which is the potential's less what the bare slabs gain in DFT. Band edges are those of the unstrained bulk crystals in HSE06, plus any spin–orbit shift from r²SCAN in VASP, lined up by the atoms' potentials in each slab's middle, and followed to the interface along any field there.", "check_against_measurements": {"summary": "The valence offsets were compared with published measurements on 103 pairs, whatever face was measured, and the conduction offsets on 40, many of them derived from measured gaps. They were 0.91 and 0.93 eV off (root mean square). Half of the valence offsets were within 0.38 eV, but 19 missed by over 1 eV, and the worst by 3.9 eV. Sorted afterwards, those with a face that is said to be made neutral by a partly filled plane, or with a warning of a field, did no better than predicting no change, and those with a gap of over 6 eV were about 1.2 eV off. The work and the dipole are unchecked. About a fifth of the library was added after this comparison: most of its magnets, ordered alloys and semimetals, every crystal of over 24 atoms, and those with Pr, Nd or a noble gas.", "properties": {"valence offset": {"bar": "missed, with a mean error in a change of 0.92 eV, against a bar of 0.35 and 1.76 for predicting no change", "least_change_taken_as_resolved": "0.95 eV"}, "conduction offset": {"bar": "missed, with a mean error in a change of 0.70 eV, against a bar of 0.35 and 1.42 for predicting no change", "least_change_taken_as_resolved": "0.95 eV"}}}, "known_limit": "Our DFT code often warns that a k-mesh, which is shifted off Γ, lacks the crystal's symmetry. For 107 bulk crystals with that warning, the HSE06 gaps were within 0.1 eV of VASP's. Its effect on the slabs is untested.", "warnings": ["Nothing tests how far the two crystals would react in time, or whether this interface could be grown. Other faces, endings or oxygen contents can give very different values."], "caution": "Some of these results are doubtful; see the notes after them.", "substrate": {"formula": "CaCN2", "space_group": "R-3m", "lattice_lengths_A": [3.667, 3.667, 14.834], "face": "(01-12)", "cells_in_the_ending": 1, "outer_planes_before_relaxing": "N, CaC at 0.5 Å, N at 1.0 Å, N at 2.9 Å", "on_the_relaxed_bare_face": "each element's outermost atom lies at a depth of 0.0 Å for N, 0.4 Å for C and 0.4 Å for Ca", "hse06_gap_eV": 4.85, "r2scan_rvv10_gap_without_spin_orbit_coupling_eV": 3.92, "spin_orbit_coupling_included": false, "bare_ionisation_energy_eV": 5.4, "bare_electron_affinity_eV": 0.55}, "film": {"formula": "GaAs", "space_group": "F-43m", "lattice_lengths_A": [5.65, 5.65, 5.65], "face": "(100)", "cells_in_the_ending": 2, "outer_planes_before_relaxing": "Ga, As₂ at 1.4 Å, Ga₂ at 2.8 Å", "on_the_relaxed_bare_face": "each element's outermost atom lies at a depth of 0.0 Å for Ga and 0.2 Å for As", "note": "The lattice lengths are the unstrained crystal's, and the bare levels the strained film's.", "hse06_gap_eV": 1.31, "r2scan_rvv10_gap_without_spin_orbit_coupling_eV": 1.02, "spin_orbit_coupling_included": true, "bare_ionisation_energy_eV": 4.69, "bare_electron_affinity_eV": 3.39}, "fit": "4 cells of GaAs(100) on 3 of CaCN₂(01-12), with [010] along [01-1-1], in 59.2 Å² and 148 atoms; the film is strained by −2.6% and −4.8% in the plane and +3.5% along its normal", "values": {"valence_offset_eV": 2.2, "conduction_offset_eV": -1.35, "work_of_separation_J_per_m2": 0.7, "shortest_distance_across_A": 2.11, "interface_dipole_eV": 1.49, "alignment": "straddling (type I), with the lower conduction edge in GaAs and the higher valence edge in GaAs"}, "standard_errors": {}, "definitions": {"valence_offset_eV": "The film's valence edge less the substrate's.", "conduction_offset_eV": "The film's conduction edge less the substrate's.", "work_of_separation_J_per_m2": "The energy to part the interface into two relaxed slabs, with the film still strained.", "shortest_distance_across_A": "The shortest distance between an atom of the substrate and one of the film.", "interface_dipole_eV": "How far joining raises the film's levels against the substrate's, from where a common vacuum level puts them."}, "search": ["the learned potential PET-MAD, with D3's dispersion, relaxed 32 placings of 2 pairs of endings, and has a work of separation of 0.79 J/m² for this one", "CaCN₂ ends, before relaxing and in one cell of its face, in N, CaC at 0.5 Å, N at 1.0 Å, N at 2.9 Å", "GaAs(100) is made neutral by a partly filled outer plane, and ends, before relaxing and in 2 cells of its face, in Ga, As₂ at 1.4 Å, Ga₂ at 2.8 Å"], "other_endings": ["in the same DFT with GaAs ending in As, Ga₂ at 1.4 Å, As₂ at 2.8 Å, which ranks 0.73 J/m² behind: valence offset −0.18 eV, conduction offset −3.73 eV, dipole +0.36 eV and work of separation 0.34 J/m², with a bare ionisation energy of 5.94 eV for GaAs and As–C nearest across (its joined cell's furthest atom, of As, moved 0.88 Å; less sure, for states deep in a bare slab's gap)"], "bonding": "shortest distance across 2.11 Å (Ga–N, the film's atom first); contacts within 1.17 times their covalent radii and 0.7 Å of both atoms' shortest: Ga–N 3.4 per nm² at 2.11–2.12 Å, As–Ca 5.1 per nm² at 3.14–3.43 Å", "structure": {"cell_A": [[0.0, 5.379, 0.0], [-11.001, 0.0, 0.0], [0.0, 0.0, 56.0]], "symbols": "N Ca C N N Ca C N N Ca C N N Ca C N N Ca C N N Ca C N N Ca C N N Ca C N N Ca C N N Ca C N N Ca C N N Ca C N N Ca C N N Ca C N N Ca C N N Ca C N N Ca C N N Ca C N N Ca C N N Ca C N N Ca C N Ga As As Ga Ga As As Ga Ga As As Ga Ga As As Ga Ga As As Ga Ga As As Ga Ga As As Ga Ga As As Ga Ga As As Ga Ga As As Ga Ga As As Ga Ga As As Ga Ga As As Ga Ga As As Ga Ga As As Ga Ga As As Ga", "substrate_atoms": 84, "positions_from_the_learned_potential_A": [[-5.5, 1.68, 7.11], [-7.33, 3.15, 7.55], [-5.5, 0.52, 7.47], [-5.5, 4.72, 7.86], [-7.33, 2.97, 9.95], [-5.5, 4.52, 10.37], [-7.33, 1.83, 10.41], [-3.67, 0.7, 10.87], [-5.5, 4.2, 12.83], [-7.33, 0.38, 13.31], [-5.5, 3.07, 13.31], [-5.5, 1.94, 13.8], [-7.33, 0.07, 15.75], [-5.5, 1.63, 16.23], [-7.33, 4.32, 16.23], [-3.67, 3.19, 16.72], [-5.5, 1.32, 18.67], [-7.33, 2.88, 19.15], [-5.5, 0.19, 19.15], [-5.5, 4.44, 19.64], [-7.34, 2.58, 21.66], [-5.51, 4.16, 22.06], [-7.33, 1.48, 22.21], [-3.72, 0.32, 22.57], [-5.54, 3.75, 24.57], [-7.33, 0.02, 25.19], [-5.46, 2.65, 25.06], [-5.35, 1.52, 25.59], [-1.83, 1.68, 7.11], [-3.66, 3.15, 7.55], [-1.83, 0.52, 7.47], [-1.83, 4.72, 7.86], [-3.67, 2.97, 9.95], [-1.83, 4.52, 10.37], [-3.67, 1.83, 10.41], [-11.0, 0.7, 10.87], [-1.83, 4.2, 12.83], [-3.67, 0.38, 13.31], [-1.83, 3.07, 13.31], [-1.83, 1.94, 13.8], [-3.67, 0.07, 15.75], [-1.83, 1.63, 16.23], [-3.67, 4.32, 16.23], [-0.0, 3.19, 16.72], [-1.83, 1.32, 18.67], [-3.67, 2.88, 19.15], [-1.83, 0.19, 19.15], [-1.83, 4.44, 19.64], [-3.69, 2.58, 21.63], [-1.83, 4.16, 22.04], [-3.7, 1.45, 22.1], [-10.96, 0.33, 22.56], [-1.83, 3.85, 24.45], [-3.57, 5.34, 24.95], [-1.83, 2.67, 24.8], [-1.83, 1.5, 25.13], [-9.17, 1.68, 7.11], [-11.0, 3.15, 7.55], [-9.16, 0.52, 7.47], [-9.16, 4.72, 7.86], [-0.0, 2.97, 9.95], [-9.17, 4.52, 10.37], [-11.0, 1.83, 10.41], [-7.33, 0.7, 10.87], [-9.17, 4.2, 12.83], [0.0, 0.38, 13.31], [-9.17, 3.07, 13.31], [-9.17, 1.94, 13.8], [-11.0, 0.07, 15.75], [-9.17, 1.63, 16.23], [0.0, 4.32, 16.23], [-7.33, 3.19, 16.72], [-9.17, 1.32, 18.67], [0.0, 2.88, 19.15], [-9.17, 0.19, 19.15], [-9.17, 4.44, 19.64], [-10.98, 2.6, 21.63], [-9.15, 4.19, 22.04], [-10.97, 1.47, 22.1], [-7.31, 0.38, 22.76], [-9.14, 3.9, 24.54], [-0.09, 5.36, 24.94], [-9.24, 2.78, 25.0], [-9.33, 1.66, 25.52], [-1.67, 4.58, 48.89], [-8.78, 2.98, 48.77], [-0.05, 0.79, 48.77], [-7.17, 1.89, 47.22], [-9.92, 4.58, 47.23], [-8.54, 0.54, 45.73], [-0.29, 3.24, 45.73], [-7.17, 4.58, 44.28], [-9.92, 1.89, 44.28], [-8.54, 3.23, 42.82], [-0.29, 0.54, 42.82], [-7.17, 1.89, 41.36], [-9.92, 4.58, 41.36], [-8.54, 0.54, 39.9], [-0.29, 3.23, 39.9], [-1.67, 4.58, 38.43], [-9.92, 1.89, 38.43], [-8.54, 3.23, 36.97], [-0.29, 0.54, 36.97], [-7.17, 1.89, 35.51], [-9.92, 4.58, 35.51], [-8.54, 0.54, 34.05], [-0.29, 3.23, 34.05], [-1.66, 4.58, 32.54], [-9.95, 1.86, 32.59], [-8.58, 3.21, 31.18], [-0.31, 0.58, 31.07], [-1.68, 1.9, 29.49], [-9.93, 4.53, 29.68], [-8.26, 0.26, 28.27], [-0.42, 3.48, 28.03], [-9.74, 1.89, 27.5], [-7.17, 4.58, 48.89], [-3.28, 2.98, 48.77], [-5.55, 0.79, 48.77], [-1.67, 1.89, 47.22], [-4.42, 4.58, 47.23], [-3.04, 0.54, 45.73], [-5.8, 3.24, 45.73], [-1.67, 4.58, 44.28], [-4.42, 1.89, 44.28], [-3.04, 3.23, 42.82], [-5.79, 0.54, 42.82], [-1.67, 1.89, 41.36], [-4.42, 4.58, 41.36], [-3.04, 0.54, 39.9], [-5.79, 3.23, 39.9], [-7.17, 4.58, 38.43], [-4.42, 1.89, 38.43], [-3.04, 3.23, 36.97], [-5.79, 0.54, 36.97], [-1.67, 1.89, 35.51], [-4.42, 4.58, 35.51], [-3.04, 0.54, 34.05], [-5.79, 3.23, 34.05], [-7.17, 4.58, 32.58], [-4.39, 1.91, 32.6], [-3.02, 3.2, 31.1], [-5.77, 0.57, 31.19], [-7.16, 1.9, 29.73], [-4.43, 4.58, 29.71], [-2.96, 0.29, 28.08], [-6.07, 3.53, 28.26], [-4.71, 1.78, 27.51]], "relaxed_positions_A": [[-5.5, 1.68, 7.11], [-7.33, 3.15, 7.55], [-5.5, 0.52, 7.47], [-5.5, 4.72, 7.86], [-7.33, 2.97, 9.95], [-5.5, 4.52, 10.37], [-7.33, 1.83, 10.41], [-3.67, 0.7, 10.87], [-5.5, 4.2, 12.83], [-7.33, 0.38, 13.31], [-5.5, 3.07, 13.31], [-5.5, 1.94, 13.8], [-7.33, 0.07, 15.75], [-5.5, 1.63, 16.23], [-7.33, 4.32, 16.23], [-3.67, 3.19, 16.72], [-5.5, 1.32, 18.67], [-7.33, 2.88, 19.15], [-5.5, 0.19, 19.15], [-5.5, 4.44, 19.64], [-7.35, 2.56, 21.6], [-5.52, 4.13, 22.07], [-7.33, 1.46, 22.14], [-3.72, 0.29, 22.52], [-5.55, 3.74, 24.5], [-7.34, 0.01, 25.19], [-5.47, 2.63, 24.97], [-5.38, 1.5, 25.5], [-1.83, 1.68, 7.11], [-3.66, 3.15, 7.55], [-1.83, 0.52, 7.47], [-1.83, 4.72, 7.86], [-3.67, 2.97, 9.95], [-1.83, 4.52, 10.37], [-3.67, 1.83, 10.41], [-11.0, 0.7, 10.87], [-1.83, 4.2, 12.83], [-3.67, 0.38, 13.31], [-1.83, 3.07, 13.31], [-1.83, 1.94, 13.8], [-3.67, 0.07, 15.75], [-1.83, 1.63, 16.23], [-3.67, 4.32, 16.23], [0.0, 3.19, 16.72], [-1.83, 1.32, 18.67], [-3.67, 2.88, 19.15], [-1.83, 0.19, 19.15], [-1.83, 4.44, 19.64], [-3.68, 2.56, 21.58], [-1.84, 4.15, 22.04], [-3.7, 1.43, 22.05], [-10.97, 0.31, 22.52], [-1.85, 3.84, 24.41], [-3.6, 5.31, 24.95], [-1.84, 2.64, 24.71], [-1.84, 1.46, 24.99], [-9.17, 1.68, 7.11], [-11.0, 3.15, 7.55], [-9.16, 0.52, 7.47], [-9.16, 4.72, 7.86], [-0.0, 2.97, 9.95], [-9.17, 4.52, 10.37], [-11.0, 1.83, 10.41], [-7.33, 0.7, 10.87], [-9.17, 4.2, 12.83], [0.0, 0.38, 13.31], [-9.17, 3.07, 13.31], [-9.17, 1.94, 13.8], [-11.0, 0.07, 15.75], [-9.17, 1.63, 16.23], [0.0, 4.32, 16.23], [-7.33, 3.19, 16.72], [-9.17, 1.32, 18.67], [0.0, 2.88, 19.15], [-9.17, 0.19, 19.15], [-9.17, 4.44, 19.64], [-10.98, 2.58, 21.59], [-9.15, 4.17, 22.06], [-10.98, 1.44, 22.06], [-7.32, 0.35, 22.69], [-9.14, 3.9, 24.49], [-0.09, 5.32, 24.98], [-9.24, 2.77, 24.91], [-9.34, 1.63, 25.4], [-1.65, 4.63, 48.78], [-8.77, 3.03, 48.65], [-0.04, 0.84, 48.65], [-7.15, 1.94, 47.1], [-9.9, 4.63, 47.11], [-8.52, 0.59, 45.62], [-0.28, 3.29, 45.62], [-7.15, 4.63, 44.16], [-9.9, 1.94, 44.16], [-8.53, 3.28, 42.7], [-0.28, 0.59, 42.7], [-7.15, 1.94, 41.24], [-9.9, 4.63, 41.24], [-8.53, 0.59, 39.78], [-0.28, 3.28, 39.78], [-1.65, 4.63, 38.32], [-9.9, 1.94, 38.32], [-8.53, 3.28, 36.86], [-0.28, 0.59, 36.86], [-7.15, 1.94, 35.4], [-9.9, 4.63, 35.4], [-8.53, 0.59, 33.93], [-0.28, 3.28, 33.93], [-1.65, 4.63, 32.44], [-9.93, 1.91, 32.49], [-8.56, 3.26, 31.07], [-0.3, 0.63, 30.96], [-1.66, 1.96, 29.4], [-9.92, 4.58, 29.59], [-8.27, 0.33, 28.17], [-0.39, 3.54, 27.9], [-9.74, 1.95, 27.44], [-7.15, 4.63, 48.78], [-3.27, 3.03, 48.65], [-5.54, 0.84, 48.65], [-1.65, 1.94, 47.1], [-4.4, 4.63, 47.11], [-3.02, 0.59, 45.62], [-5.78, 3.29, 45.62], [-1.65, 4.63, 44.16], [-4.4, 1.94, 44.16], [-3.03, 3.28, 42.7], [-5.78, 0.59, 42.7], [-1.65, 1.94, 41.24], [-4.4, 4.63, 41.24], [-3.03, 0.59, 39.78], [-5.78, 3.28, 39.78], [-7.15, 4.63, 38.32], [-4.4, 1.94, 38.32], [-3.03, 3.28, 36.86], [-5.78, 0.59, 36.86], [-1.65, 1.94, 35.4], [-4.4, 4.63, 35.4], [-3.03, 0.59, 33.93], [-5.78, 3.28, 33.93], [-7.16, 4.63, 32.48], [-4.38, 1.96, 32.5], [-3.01, 3.25, 30.98], [-5.76, 0.62, 31.08], [-7.14, 1.96, 29.63], [-4.42, 4.63, 29.61], [-2.93, 0.34, 27.99], [-6.03, 3.57, 28.11], [-4.66, 1.82, 27.46]], "largest_force_eV_per_A": 0.075}, "notes_on_the_results": {"warnings": ["GaAs's bare levels, and so the dipole, are those of its partly filled plane, and may be far from a real surface's. So may the line-up, where the crystals hardly bond.", "Alone, the slab of GaAs has rearranged, moving an atom of Ga by 1.2 Å, much as in the joined cell. Its bare levels are that slab's, and the work is measured against it."]}, "run_times": ["structure search with the learned potential PET-MAD and D3 (148 atoms): 538 s on 16 vCPUs (AMD EPYC).", "r²SCAN+rVV10 potentials and edges of a bulk crystal in our DFT code, 2 runs (2 to 4 atoms): 5 to 9 s each on 16 vCPUs (AMD EPYC, Intel Xeon).", "HSE06 band edges of a bulk crystal in our DFT code, 2 runs (2 to 4 atoms): 8 to 11 s each on 16 vCPUs (Intel Xeon).", "r²SCAN+rVV10 relaxation of a slab in our DFT code, 5 runs (64 to 148 atoms): 66 to 1,110 s each on 16 vCPUs (AMD EPYC, Intel Xeon).", "r²SCAN+rVV10 single point of a slab in our DFT code, 5 runs (64 to 148 atoms): 33 to 143 s each on 16 vCPUs (AMD EPYC, Intel Xeon)."]}